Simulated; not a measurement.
{"series": "Thermal ALD on Cu(111) from Cu(hfac)(vtms)", "what_changes": "the co-reactant", "about": "These values are gathered from the members' own records, and the series may have further members that aren't given here. A pair of members is compared in the methods that have both. The methods disagree on it if two put it in opposite orders, each by more than any stated margin, and it's otherwise too close to tell if one is within that margin. Signs are counted likewise. A percentage is null where the mean size is within the margin. Agreement between methods doesn't show that they're right.", "quantities": [{"quantity": "the lowest temperature at which the film grows, limited or not, in K", "methods_and_checks": ["The model has only the film's own surface and buries free carbon only where a quantity says so, so it can miss the decomposition that ends a real window. It assumes that by-products never return, so that an uphill cycle can run, that a dose of Si or B limits itself, and that just one layer of a compound film can react in a cycle, and mixes freely. It also assumes that H and a co-reactant's own species don't crowd the precursor's, though in DFT's layers they do. Many windows rest on that, so a note gives rev-vdW-DF2's value with shared crowding where it differs. Each cycle has its own list of steps, whose choice can change a carbon-bearing precursor's growth hundreds of times, and decide whether there is any. A full layer can jam, since a step's products need their whole size in it, which can give a false lack of growth. Growth counts as the film's where it's near its composition, the precursor doesn't go on depositing with its residues, and no one foreign solid stays favoured, with over one atom a nm² of its foreign elements on the face, through all the doses (in unlimited growth, the precursor's) of the last cycle, or of most of the last ones where they swing. One usually is after some dose, so a real film may be impure. Growth doesn't count as self-limited where a longer dose of the precursor, or of a co-reactant with Al or Zn, was found to raise the deposit steeply, to several layers. All four functionals put every checked deposition from a halide, a carbonyl or RuO4 too far uphill, by about half of its enthalpy's mean size, so a lack of growth, or etching, may be false even where they agree. This model missed our pass mark against published processes (70% of each outcome right, and temperatures within 50 K, better than guessing their median and 75% in order). So did an earlier version, whose cases guided its changes. It ran at its own doses, on flat faces, and is fitted to no case, but wasn't built blind to any. Growth counted, self-limited or not, at any temperature that the paper tried, unless one foreign solid stayed favoured. The figures are rev-vdW-DF2's. Its new cases are too few for a pass. Of 6 processes that grew the metal, it grew it in 3, but all of those are just old cases with one more dose. In 6 that grew an oxide or a nitride, it grew no metal, but nothing else either. For 7 precursors, its temperatures of decomposition were a mean 219 K from the published ones (42% of the absolute temperature; +162 K with its sign), or 120 K (23%; +40 K) if their carbon can become graphite, against 85 K for guessing their median. Many of the published ones are only upper bounds, and one is disputed. On the old cases, which are no test of the changes, it grew the metal in 19 of the 24 that did (RPBE in 4, and rev-vdW-DF2 in 2 if every adsorbate crowds every other), and wrongly in 3 of the 11 that didn't. It was off by 78 K (16%; +58 K) in 18 lowest reported temperatures of growth, against 47 K for guessing, and by 267 K (50%; +255 K) in 8 of decomposition, or 126 K (24%; +37 K) with graphite, against 86 K. Most of the processes that grew the metal burn the ligands of Ru, Rh or Ir, and none confirms the model's growth from a chloride, or of a silicide or an aluminide. The model also missed our pass mark on published processes for Co, Cu, Ni, Pt, W and four nitrides, with no silicide or aluminide among them. They were listed beforehand, but the model was then changed after runs on closely related cycles, and a few weren't calculated. In rev-vdW-DF2 it grew the metal in 13 of 15 that did (7 if every adsorbate crowds every other, and 4 in RPBE), though two of those were only a Cu precursor's own decomposition. The count stayed at 13 until more of nitrogen's steps were added, which made it 14, but that came after these results had been seen, so the gain is no test. It grew the metal in just 2 of 12 more that had been set aside as poorer tests. It grew a conducting nitride in 2 of 10 that did, and only from 450 °C. Of 28 that gave an oxide, another nitride or nothing, it wrongly grew the conductor in 11 (4 with that crowding), and nothing in 14. With O₂ or O₃ as the only co-reactant, all 12 processes of Co, Cu, Ni and W really gave oxides, but it gave the metal in 7. It was off by a mean 122 K (23% of the absolute temperature; +89 K with its sign) in 11 lowest reported temperatures of growth, most of all on the nitrides, against 79 K for guessing their median. In 11 temperatures of decomposition, many only bounds and none on Cu or Ni, it was off by 264 K (51%; +264 K), or 135 K (26%; +84 K) with graphite, against 66 K."], "members": [{"member": "(CH3)2NNH2", "note": "How much of it would form wasn't calculated. The precursor's carbon has no sink in the model's main runs, so any that stays shuts the face, and limits the growth by assumption. A lack of deposition by the precursor alone, or a window's upper end, is therefore no sign that it's stable. Other residues, or fragments that don't reach bare C, can still shut the face, so that is no sign of stability either. Near or below the simulated amounts of NH* and N*, DFT's layers rebuild the face or react, so their saturation is unsure, and a real face may go on reacting."}, {"member": "(CH3)3CNH2", "note": "The precursor's carbon has no sink in the model's main runs, so any that stays shuts the face, and limits the growth by assumption. A lack of deposition by the precursor alone, or a window's upper end, is therefore no sign that it's stable. Other residues, or fragments that don't reach bare C, can still shut the face, so that is no sign of stability either."}, {"member": "Al(CH3)3", "note": "How much of it would form wasn't calculated. The precursor's carbon has no sink in the model's main runs, so any that stays shuts the face, and limits the growth by assumption. A lack of deposition by the precursor alone, or a window's upper end, is therefore no sign that it's stable. Other residues, or fragments that don't reach bare C, can still shut the face, so that is no sign of stability either. Such swings need the model's uniform layer, and may not be real."}, {"member": "AlH3(N(CH3)3)", "note": "The precursor's carbon has no sink in the model's main runs, so any that stays shuts the face, and limits the growth by assumption. A lack of deposition by the precursor alone, or a window's upper end, is therefore no sign that it's stable. Other residues, or fragments that don't reach bare C, can still shut the face, so that is no sign of stability either."}, {"member": "B2H6", "note": "Perhaps lower in rev-vdW-DF2, r²SCAN+rVV10 and optB88-vdW. The precursor's carbon has no sink in the model's main runs, so any that stays shuts the face, and limits the growth by assumption. A lack of deposition by the precursor alone, or a window's upper end, is therefore no sign that it's stable. Other residues, or fragments that don't reach bare C, can still shut the face, so that is no sign of stability either.", "rev-vdW-DF2": 323.0, "r²SCAN+rVV10": 323.0, "optB88-vdW": 323.0}, {"member": "CH3CH(CH3)OH", "note": "How much of it would form wasn't calculated. The precursor's carbon has no sink in the model's main runs, so any that stays shuts the face, and limits the growth by assumption. A lack of deposition by the precursor alone, or a window's upper end, is therefore no sign that it's stable. Other residues, or fragments that don't reach bare C, can still shut the face, so that is no sign of stability either. At 625 °C in r²SCAN+rVV10 the cycles don't settle, but swing, and their mean is given. Such swings need the model's uniform layer, and may not be real."}, {"member": "CH3CH2I and then H2", "note": "Perhaps lower in rev-vdW-DF2. The precursor's carbon has no sink in the model's main runs, so any that stays shuts the face, and limits the growth by assumption. A lack of deposition by the precursor alone, or a window's upper end, is therefore no sign that it's stable. Other residues, or fragments that don't reach bare C, can still shut the face, so that is no sign of stability either. That rate is an upper bound, and the pressure can be several powers of ten off, so any etching, onset or end of growth there is unsure.", "rev-vdW-DF2": 323.0}, {"member": "CH3CH2OH", "note": "Perhaps lower in rev-vdW-DF2, r²SCAN+rVV10 and optB88-vdW. The precursor's carbon has no sink in the model's main runs, so any that stays shuts the face, and limits the growth by assumption. A lack of deposition by the precursor alone, or a window's upper end, is therefore no sign that it's stable. Other residues, or fragments that don't reach bare C, can still shut the face, so that is no sign of stability either. ", "rev-vdW-DF2": 323.0, "r²SCAN+rVV10": 323.0, "optB88-vdW": 323.0}, {"member": "H2", "note": "Perhaps lower in rev-vdW-DF2. With shared crowding, 348 K. How much of it would form wasn't calculated. The precursor's carbon has no sink in the model's main runs, so any that stays shuts the face, and limits the growth by assumption. A lack of deposition by the precursor alone, or a window's upper end, is therefore no sign that it's stable. Other residues, or fragments that don't reach bare C, can still shut the face, so that is no sign of stability either. ", "rev-vdW-DF2": 323.0}, {"member": "H2O", "note": "How much of it would form wasn't calculated. The precursor's carbon has no sink in the model's main runs, so any that stays shuts the face, and limits the growth by assumption. A lack of deposition by the precursor alone, or a window's upper end, is therefore no sign that it's stable. Other residues, or fragments that don't reach bare C, can still shut the face, so that is no sign of stability either. Near or below the simulated amounts of O*, DFT's layers rebuild the face or react, so their saturation is unsure, and a real face may go on reacting."}, {"member": "H2O2", "note": "With shared crowding, 773 K. How much of it would form wasn't calculated. The model keeps such atoms on top, for another dose to remove, so a real film may be less pure, or that solid. The precursor's carbon has no sink in the model's main runs, so any that stays shuts the face, and limits the growth by assumption. A lack of deposition by the precursor alone, or a window's upper end, is therefore no sign that it's stable. Other residues, or fragments that don't reach bare C, can still shut the face, so that is no sign of stability either. Near or below the simulated amounts of O*, DFT's layers rebuild the face or react, so their saturation is unsure, and a real face may go on reacting.", "rev-vdW-DF2": 498.0, "optB88-vdW": 498.0}, {"member": "HCHO", "note": "How much of it would form wasn't calculated. The precursor's carbon has no sink in the model's main runs, so any that stays shuts the face, and limits the growth by assumption. A lack of deposition by the precursor alone, or a window's upper end, is therefore no sign that it's stable. Other residues, or fragments that don't reach bare C, can still shut the face, so that is no sign of stability either. Such swings need the model's uniform layer, and may not be real."}, {"member": "HCOOH", "note": "Perhaps lower in rev-vdW-DF2 and optB88-vdW. At 250 °C rev-vdW-DF2 favours solid C after Cu(hfac)(vtms), by 1.82 eV an atom. The model keeps such atoms on top, for another dose to remove, so a real film may be less pure, or that solid. The precursor's carbon has no sink in the model's main runs, so any that stays shuts the face, and limits the growth by assumption. A lack of deposition by the precursor alone, or a window's upper end, is therefore no sign that it's stable. Other residues, or fragments that don't reach bare C, can still shut the face, so that is no sign of stability either.", "rev-vdW-DF2": 323.0, "r²SCAN+rVV10": 348.0, "optB88-vdW": 323.0}, {"member": "HI and then H2", "note": "Perhaps lower in rev-vdW-DF2. The cycles already deposit from 348 K in optB88-vdW (solid CuI), and only the favouring of that solid keeps this from counting. How much of it would form wasn't calculated. The precursor's carbon has no sink in the model's main runs, so any that stays shuts the face, and limits the growth by assumption. A lack of deposition by the precursor alone, or a window's upper end, is therefore no sign that it's stable. Other residues, or fragments that don't reach bare C, can still shut the face, so that is no sign of stability either. That rate is an upper bound, and the pressure can be several powers of ten off, so any etching, onset or end of growth there is unsure. Up to 400 °C the film is etched as CuI in only some functionals (250 to 400 °C in RPBE), so that may be their error. At 250 °C that gas's vapour pressure is about 1e-9 Pa in rev-vdW-DF2, 1e-13 Pa in r²SCAN+rVV10, 1e-9 Pa in optB88-vdW and 1e-1 Pa in RPBE.", "rev-vdW-DF2": 323.0}, {"member": "N2H4", "note": "How much of it would form wasn't calculated. The precursor's carbon has no sink in the model's main runs, so any that stays shuts the face, and limits the growth by assumption. A lack of deposition by the precursor alone, or a window's upper end, is therefore no sign that it's stable. Other residues, or fragments that don't reach bare C, can still shut the face, so that is no sign of stability either. Near or below the simulated amounts of N*, DFT's layers rebuild the face or react, so their saturation is unsure, and a real face may go on reacting."}, {"member": "N2O", "note": "At 625 °C rev-vdW-DF2 favours solid C after Cu(hfac)(vtms), by 1.38 eV an atom. The model keeps such atoms on top, for another dose to remove, so a real film may be less pure, or that solid. The precursor's carbon has no sink in the model's main runs, so any that stays shuts the face, and limits the growth by assumption. A lack of deposition by the precursor alone, or a window's upper end, is therefore no sign that it's stable. Other residues, or fragments that don't reach bare C, can still shut the face, so that is no sign of stability either. Near or below the simulated amounts of O*, DFT's layers rebuild the face or react, so their saturation is unsure, and a real face may go on reacting."}, {"member": "NH3", "note": "How much of it would form wasn't calculated. The precursor's carbon has no sink in the model's main runs, so any that stays shuts the face, and limits the growth by assumption. A lack of deposition by the precursor alone, or a window's upper end, is therefore no sign that it's stable. Other residues, or fragments that don't reach bare C, can still shut the face, so that is no sign of stability either."}, {"member": "NH3 and then H2", "note": "Perhaps lower in rev-vdW-DF2. How much of it would form wasn't calculated. The precursor's carbon has no sink in the model's main runs, so any that stays shuts the face, and limits the growth by assumption. A lack of deposition by the precursor alone, or a window's upper end, is therefore no sign that it's stable. Other residues, or fragments that don't reach bare C, can still shut the face, so that is no sign of stability either. ", "rev-vdW-DF2": 323.0}, {"member": "O2", "note": "At 625 °C rev-vdW-DF2 favours solid C after Cu(hfac)(vtms), by 1.35 eV an atom; and Cu2O after O2, by 0.16 eV an atom. The model keeps such atoms on top, for another dose to remove, so a real film may be less pure, or that solid. With O2 or O3 alone, all 12 checked published processes of Co, Cu, Ni and W gave oxides, which can't grow in these cycles, so the growth of metallic Cu is probably false. The precursor's carbon has no sink in the model's main runs, so any that stays shuts the face, and limits the growth by assumption. A lack of deposition by the precursor alone, or a window's upper end, is therefore no sign that it's stable. Other residues, or fragments that don't reach bare C, can still shut the face, so that is no sign of stability either. Near or below the simulated amounts of O*, DFT's layers rebuild the face or react, so their saturation is unsure, and a real face may go on reacting."}, {"member": "O2 and then H2", "note": "The cycles already deposit from 448 K in rev-vdW-DF2 (solid C) and 448 K in optB88-vdW (solid C), and only the favouring of that solid keeps this from counting. How much of it would form wasn't calculated. The model keeps such atoms on top, for another dose to remove, so a real film may be less pure, or that solid. The precursor's carbon has no sink in the model's main runs, so any that stays shuts the face, and limits the growth by assumption. A lack of deposition by the precursor alone, or a window's upper end, is therefore no sign that it's stable. Other residues, or fragments that don't reach bare C, can still shut the face, so that is no sign of stability either. Such swings need the model's uniform layer, and may not be real. Near or below the simulated amounts of O*, DFT's layers rebuild the face or react, so their saturation is unsure, and a real face may go on reacting.", "r²SCAN+rVV10": 423.0}, {"member": "O2 and then NH3", "note": "How much of it would form wasn't calculated. The model keeps such atoms on top, for another dose to remove, so a real film may be less pure, or that solid. The precursor's carbon has no sink in the model's main runs, so any that stays shuts the face, and limits the growth by assumption. A lack of deposition by the precursor alone, or a window's upper end, is therefore no sign that it's stable. Other residues, or fragments that don't reach bare C, can still shut the face, so that is no sign of stability either. Such swings need the model's uniform layer, and may not be real. Near or below the simulated amounts of NH* and O*, DFT's layers rebuild the face or react, so their saturation is unsure, and a real face may go on reacting.", "r²SCAN+rVV10": 598.0, "optB88-vdW": 498.0}, {"member": "O3", "note": "At 625 °C rev-vdW-DF2 favours solid C after Cu(hfac)(vtms), by 1.35 eV an atom; and CuO after O3, by 0.52 eV an atom. The model keeps such atoms on top, for another dose to remove, so a real film may be less pure, or that solid. With O2 or O3 alone, all 12 checked published processes of Co, Cu, Ni and W gave oxides, which can't grow in these cycles, so the growth of metallic Cu is probably false. The precursor's carbon has no sink in the model's main runs, so any that stays shuts the face, and limits the growth by assumption. A lack of deposition by the precursor alone, or a window's upper end, is therefore no sign that it's stable. Other residues, or fragments that don't reach bare C, can still shut the face, so that is no sign of stability either. That rate is an upper bound, and the pressure can be several powers of ten off, so any etching, onset or end of growth there is unsure. Near or below the simulated amounts of O*, DFT's layers rebuild the face or react, so their saturation is unsure, and a real face may go on reacting."}, {"member": "O3 and then H2", "note": "How much of it would form wasn't calculated. The model keeps such atoms on top, for another dose to remove, so a real film may be less pure, or that solid. The precursor's carbon has no sink in the model's main runs, so any that stays shuts the face, and limits the growth by assumption. A lack of deposition by the precursor alone, or a window's upper end, is therefore no sign that it's stable. Other residues, or fragments that don't reach bare C, can still shut the face, so that is no sign of stability either. That rate is an upper bound, and the pressure can be several powers of ten off, so any etching, onset or end of growth there is unsure. Such swings need the model's uniform layer, and may not be real. Near or below the simulated amounts of O*, DFT's layers rebuild the face or react, so their saturation is unsure, and a real face may go on reacting.", "r²SCAN+rVV10": 423.0, "optB88-vdW": 498.0}, {"member": "Si2H6", "note": "The precursor's carbon has no sink in the model's main runs, so any that stays shuts the face, and limits the growth by assumption. A lack of deposition by the precursor alone, or a window's upper end, is therefore no sign that it's stable. Other residues, or fragments that don't reach bare C, can still shut the face, so that is no sign of stability either."}, {"member": "SiH(CH3)3", "note": "Perhaps lower in rev-vdW-DF2, r²SCAN+rVV10 and optB88-vdW. With shared crowding, none. That run has only the shared steps, and may crowd the precursor's own O, N or Si differently, so either result may be false. The precursor's carbon has no sink in the model's main runs, so any that stays shuts the face, and limits the growth by assumption. A lack of deposition by the precursor alone, or a window's upper end, is therefore no sign that it's stable. Other residues, or fragments that don't reach bare C, can still shut the face, so that is no sign of stability either. It may be saturated, since one layer of Si or B can reduce about 40. Only thresholds tell the two apart, so it may still rise in step with the dose.", "rev-vdW-DF2": 323.0, "r²SCAN+rVV10": 323.0, "optB88-vdW": 323.0}, {"member": "SiH4", "note": "The precursor's carbon has no sink in the model's main runs, so any that stays shuts the face, and limits the growth by assumption. A lack of deposition by the precursor alone, or a window's upper end, is therefore no sign that it's stable. Other residues, or fragments that don't reach bare C, can still shut the face, so that is no sign of stability either."}, {"member": "Zn(C2H5)2", "note": "Perhaps lower in rev-vdW-DF2 and optB88-vdW. The cycles already deposit from 323 K in r²SCAN+rVV10 (solid C), and only the favouring of that solid keeps this from counting. How much of it would form wasn't calculated. At 75 °C rev-vdW-DF2 favours solid ZnF2 after Cu(hfac)(vtms), by 0.32 eV an atom; and Cu5Zn8 after Zn(C2H5)2, by 0.09 eV an atom. The model keeps such atoms on top, for another dose to remove, so a real film may be less pure, or that solid. The precursor's carbon has no sink in the model's main runs, so any that stays shuts the face, and limits the growth by assumption. A lack of deposition by the precursor alone, or a window's upper end, is therefore no sign that it's stable. Other residues, or fragments that don't reach bare C, can still shut the face, so that is no sign of stability either. That rate is an upper bound, and the pressure can be several powers of ten off, so any etching, onset or end of growth there is unsure.", "rev-vdW-DF2": 323.0, "optB88-vdW": 323.0}, {"member": "chd", "note": "Perhaps lower in rev-vdW-DF2 and optB88-vdW. The model keeps such atoms on top, for another dose to remove, so a real film may be less pure, or that solid. The precursor's carbon has no sink in the model's main runs, so any that stays shuts the face, and limits the growth by assumption. A lack of deposition by the precursor alone, or a window's upper end, is therefore no sign that it's stable. Other residues, or fragments that don't reach bare C, can still shut the face, so that is no sign of stability either.", "rev-vdW-DF2": 323.0, "r²SCAN+rVV10": 348.0, "optB88-vdW": 323.0}]}, {"quantity": "the width of the film's window of self-limited growth up to 400 °C, in K (25 for each temperature in it)", "methods_and_checks": ["The model has only the film's own surface and buries free carbon only where a quantity says so, so it can miss the decomposition that ends a real window. It assumes that by-products never return, so that an uphill cycle can run, that a dose of Si or B limits itself, and that just one layer of a compound film can react in a cycle, and mixes freely. It also assumes that H and a co-reactant's own species don't crowd the precursor's, though in DFT's layers they do. Many windows rest on that, so a note gives rev-vdW-DF2's value with shared crowding where it differs. Each cycle has its own list of steps, whose choice can change a carbon-bearing precursor's growth hundreds of times, and decide whether there is any. A full layer can jam, since a step's products need their whole size in it, which can give a false lack of growth. Growth counts as the film's where it's near its composition, the precursor doesn't go on depositing with its residues, and no one foreign solid stays favoured, with over one atom a nm² of its foreign elements on the face, through all the doses (in unlimited growth, the precursor's) of the last cycle, or of most of the last ones where they swing. One usually is after some dose, so a real film may be impure. Growth doesn't count as self-limited where a longer dose of the precursor, or of a co-reactant with Al or Zn, was found to raise the deposit steeply, to several layers. All four functionals put every checked deposition from a halide, a carbonyl or RuO4 too far uphill, by about half of its enthalpy's mean size, so a lack of growth, or etching, may be false even where they agree. This model missed our pass mark against published processes (70% of each outcome right, and temperatures within 50 K, better than guessing their median and 75% in order). So did an earlier version, whose cases guided its changes. It ran at its own doses, on flat faces, and is fitted to no case, but wasn't built blind to any. Growth counted, self-limited or not, at any temperature that the paper tried, unless one foreign solid stayed favoured. The figures are rev-vdW-DF2's. Its new cases are too few for a pass. Of 6 processes that grew the metal, it grew it in 3, but all of those are just old cases with one more dose. In 6 that grew an oxide or a nitride, it grew no metal, but nothing else either. For 7 precursors, its temperatures of decomposition were a mean 219 K from the published ones (42% of the absolute temperature; +162 K with its sign), or 120 K (23%; +40 K) if their carbon can become graphite, against 85 K for guessing their median. Many of the published ones are only upper bounds, and one is disputed. On the old cases, which are no test of the changes, it grew the metal in 19 of the 24 that did (RPBE in 4, and rev-vdW-DF2 in 2 if every adsorbate crowds every other), and wrongly in 3 of the 11 that didn't. It was off by 78 K (16%; +58 K) in 18 lowest reported temperatures of growth, against 47 K for guessing, and by 267 K (50%; +255 K) in 8 of decomposition, or 126 K (24%; +37 K) with graphite, against 86 K. Most of the processes that grew the metal burn the ligands of Ru, Rh or Ir, and none confirms the model's growth from a chloride, or of a silicide or an aluminide. The model also missed our pass mark on published processes for Co, Cu, Ni, Pt, W and four nitrides, with no silicide or aluminide among them. They were listed beforehand, but the model was then changed after runs on closely related cycles, and a few weren't calculated. In rev-vdW-DF2 it grew the metal in 13 of 15 that did (7 if every adsorbate crowds every other, and 4 in RPBE), though two of those were only a Cu precursor's own decomposition. The count stayed at 13 until more of nitrogen's steps were added, which made it 14, but that came after these results had been seen, so the gain is no test. It grew the metal in just 2 of 12 more that had been set aside as poorer tests. It grew a conducting nitride in 2 of 10 that did, and only from 450 °C. Of 28 that gave an oxide, another nitride or nothing, it wrongly grew the conductor in 11 (4 with that crowding), and nothing in 14. With O₂ or O₃ as the only co-reactant, all 12 processes of Co, Cu, Ni and W really gave oxides, but it gave the metal in 7. It was off by a mean 122 K (23% of the absolute temperature; +89 K with its sign) in 11 lowest reported temperatures of growth, most of all on the nitrides, against 79 K for guessing their median. In 11 temperatures of decomposition, many only bounds and none on Cu or Ni, it was off by 264 K (51%; +264 K), or 135 K (26%; +84 K) with graphite, against 66 K."], "members": [{"member": "(CH3)2NNH2", "note": "The precursor's carbon has no sink in the model's main runs, so any that stays shuts the face, and limits the growth by assumption. A lack of deposition by the precursor alone, or a window's upper end, is therefore no sign that it's stable. Other residues, or fragments that don't reach bare C, can still shut the face, so that is no sign of stability either. Near or below the simulated amounts of NH* and N*, DFT's layers rebuild the face or react, so their saturation is unsure, and a real face may go on reacting.", "rev-vdW-DF2": 0.0, "r²SCAN+rVV10": 0.0, "RPBE": 0.0}, {"member": "(CH3)3CNH2", "note": "The precursor's carbon has no sink in the model's main runs, so any that stays shuts the face, and limits the growth by assumption. A lack of deposition by the precursor alone, or a window's upper end, is therefore no sign that it's stable. Other residues, or fragments that don't reach bare C, can still shut the face, so that is no sign of stability either.", "rev-vdW-DF2": 0.0, "r²SCAN+rVV10": 0.0, "optB88-vdW": 0.0, "RPBE": 0.0}, {"member": "Al(CH3)3", "note": "The precursor's carbon has no sink in the model's main runs, so any that stays shuts the face, and limits the growth by assumption. A lack of deposition by the precursor alone, or a window's upper end, is therefore no sign that it's stable. Other residues, or fragments that don't reach bare C, can still shut the face, so that is no sign of stability either. Such swings need the model's uniform layer, and may not be real.", "rev-vdW-DF2": 0.0, "r²SCAN+rVV10": 0.0, "RPBE": 0.0}, {"member": "AlH3(N(CH3)3)", "note": "The precursor's carbon has no sink in the model's main runs, so any that stays shuts the face, and limits the growth by assumption. A lack of deposition by the precursor alone, or a window's upper end, is therefore no sign that it's stable. Other residues, or fragments that don't reach bare C, can still shut the face, so that is no sign of stability either.", "rev-vdW-DF2": 0.0, "r²SCAN+rVV10": 0.0, "optB88-vdW": 0.0, "RPBE": 0.0}, {"member": "B2H6", "note": "The precursor's carbon has no sink in the model's main runs, so any that stays shuts the face, and limits the growth by assumption. A lack of deposition by the precursor alone, or a window's upper end, is therefore no sign that it's stable. Other residues, or fragments that don't reach bare C, can still shut the face, so that is no sign of stability either.", "RPBE": 0.0}, {"member": "CH3CH(CH3)OH", "note": "The precursor's carbon has no sink in the model's main runs, so any that stays shuts the face, and limits the growth by assumption. A lack of deposition by the precursor alone, or a window's upper end, is therefore no sign that it's stable. Other residues, or fragments that don't reach bare C, can still shut the face, so that is no sign of stability either. At 625 °C in r²SCAN+rVV10 the cycles don't settle, but swing, and their mean is given. Such swings need the model's uniform layer, and may not be real.", "rev-vdW-DF2": 0.0, "r²SCAN+rVV10": 0.0, "optB88-vdW": 0.0, "RPBE": 0.0}, {"member": "CH3CH2I and then H2", "note": "With shared crowding, 25 K. The precursor's carbon has no sink in the model's main runs, so any that stays shuts the face, and limits the growth by assumption. A lack of deposition by the precursor alone, or a window's upper end, is therefore no sign that it's stable. Other residues, or fragments that don't reach bare C, can still shut the face, so that is no sign of stability either. That rate is an upper bound, and the pressure can be several powers of ten off, so any etching, onset or end of growth there is unsure.", "RPBE": 0.0}, {"member": "CH3CH2OH", "note": "The precursor's carbon has no sink in the model's main runs, so any that stays shuts the face, and limits the growth by assumption. A lack of deposition by the precursor alone, or a window's upper end, is therefore no sign that it's stable. Other residues, or fragments that don't reach bare C, can still shut the face, so that is no sign of stability either. ", "RPBE": 0.0}, {"member": "H2", "note": "With shared crowding, 75 K. The precursor's carbon has no sink in the model's main runs, so any that stays shuts the face, and limits the growth by assumption. A lack of deposition by the precursor alone, or a window's upper end, is therefore no sign that it's stable. Other residues, or fragments that don't reach bare C, can still shut the face, so that is no sign of stability either. ", "optB88-vdW": 0.0, "RPBE": 0.0}, {"member": "H2O", "note": "The precursor's carbon has no sink in the model's main runs, so any that stays shuts the face, and limits the growth by assumption. A lack of deposition by the precursor alone, or a window's upper end, is therefore no sign that it's stable. Other residues, or fragments that don't reach bare C, can still shut the face, so that is no sign of stability either. Near or below the simulated amounts of O*, DFT's layers rebuild the face or react, so their saturation is unsure, and a real face may go on reacting.", "rev-vdW-DF2": 0.0, "r²SCAN+rVV10": 0.0, "optB88-vdW": 0.0, "RPBE": 0.0}, {"member": "H2O2", "note": "With shared crowding, 0 K. The model keeps such atoms on top, for another dose to remove, so a real film may be less pure, or that solid. The precursor's carbon has no sink in the model's main runs, so any that stays shuts the face, and limits the growth by assumption. A lack of deposition by the precursor alone, or a window's upper end, is therefore no sign that it's stable. Other residues, or fragments that don't reach bare C, can still shut the face, so that is no sign of stability either. Near or below the simulated amounts of O*, DFT's layers rebuild the face or react, so their saturation is unsure, and a real face may go on reacting.", "RPBE": 0.0}, {"member": "HCHO", "note": "The precursor's carbon has no sink in the model's main runs, so any that stays shuts the face, and limits the growth by assumption. A lack of deposition by the precursor alone, or a window's upper end, is therefore no sign that it's stable. Other residues, or fragments that don't reach bare C, can still shut the face, so that is no sign of stability either. Such swings need the model's uniform layer, and may not be real.", "rev-vdW-DF2": 0.0, "r²SCAN+rVV10": 0.0, "optB88-vdW": 0.0, "RPBE": 0.0}, {"member": "HCOOH", "note": "At 250 °C rev-vdW-DF2 favours solid C after Cu(hfac)(vtms), by 1.82 eV an atom. The model keeps such atoms on top, for another dose to remove, so a real film may be less pure, or that solid. The precursor's carbon has no sink in the model's main runs, so any that stays shuts the face, and limits the growth by assumption. A lack of deposition by the precursor alone, or a window's upper end, is therefore no sign that it's stable. Other residues, or fragments that don't reach bare C, can still shut the face, so that is no sign of stability either.", "RPBE": 0.0}, {"member": "HI and then H2", "note": "With shared crowding, 0 K. The precursor's carbon has no sink in the model's main runs, so any that stays shuts the face, and limits the growth by assumption. A lack of deposition by the precursor alone, or a window's upper end, is therefore no sign that it's stable. Other residues, or fragments that don't reach bare C, can still shut the face, so that is no sign of stability either. That rate is an upper bound, and the pressure can be several powers of ten off, so any etching, onset or end of growth there is unsure. Up to 400 °C the film is etched as CuI in only some functionals (250 to 400 °C in RPBE), so that may be their error. At 250 °C that gas's vapour pressure is about 1e-9 Pa in rev-vdW-DF2, 1e-13 Pa in r²SCAN+rVV10, 1e-9 Pa in optB88-vdW and 1e-1 Pa in RPBE.", "RPBE": 0.0}, {"member": "N2H4", "note": "The precursor's carbon has no sink in the model's main runs, so any that stays shuts the face, and limits the growth by assumption. A lack of deposition by the precursor alone, or a window's upper end, is therefore no sign that it's stable. Other residues, or fragments that don't reach bare C, can still shut the face, so that is no sign of stability either. Near or below the simulated amounts of N*, DFT's layers rebuild the face or react, so their saturation is unsure, and a real face may go on reacting.", "rev-vdW-DF2": 0.0, "r²SCAN+rVV10": 0.0, "optB88-vdW": 0.0, "RPBE": 0.0}, {"member": "N2O", "note": "The precursor's carbon has no sink in the model's main runs, so any that stays shuts the face, and limits the growth by assumption. A lack of deposition by the precursor alone, or a window's upper end, is therefore no sign that it's stable. Other residues, or fragments that don't reach bare C, can still shut the face, so that is no sign of stability either. Near or below the simulated amounts of O*, DFT's layers rebuild the face or react, so their saturation is unsure, and a real face may go on reacting.", "rev-vdW-DF2": 0.0, "r²SCAN+rVV10": 0.0, "optB88-vdW": 0.0, "RPBE": 0.0}, {"member": "NH3", "note": "The precursor's carbon has no sink in the model's main runs, so any that stays shuts the face, and limits the growth by assumption. A lack of deposition by the precursor alone, or a window's upper end, is therefore no sign that it's stable. Other residues, or fragments that don't reach bare C, can still shut the face, so that is no sign of stability either.", "rev-vdW-DF2": 0.0, "r²SCAN+rVV10": 0.0, "optB88-vdW": 0.0, "RPBE": 0.0}, {"member": "NH3 and then H2", "note": "The precursor's carbon has no sink in the model's main runs, so any that stays shuts the face, and limits the growth by assumption. A lack of deposition by the precursor alone, or a window's upper end, is therefore no sign that it's stable. Other residues, or fragments that don't reach bare C, can still shut the face, so that is no sign of stability either. ", "optB88-vdW": 0.0, "RPBE": 0.0}, {"member": "O2", "note": "With O2 or O3 alone, all 12 checked published processes of Co, Cu, Ni and W gave oxides, which can't grow in these cycles, so the growth of metallic Cu is probably false. The precursor's carbon has no sink in the model's main runs, so any that stays shuts the face, and limits the growth by assumption. A lack of deposition by the precursor alone, or a window's upper end, is therefore no sign that it's stable. Other residues, or fragments that don't reach bare C, can still shut the face, so that is no sign of stability either. Near or below the simulated amounts of O*, DFT's layers rebuild the face or react, so their saturation is unsure, and a real face may go on reacting.", "rev-vdW-DF2": 0.0, "r²SCAN+rVV10": 0.0, "optB88-vdW": 0.0, "RPBE": 0.0}, {"member": "O2 and then H2", "note": "With shared crowding, 25 K. The model keeps such atoms on top, for another dose to remove, so a real film may be less pure, or that solid. The precursor's carbon has no sink in the model's main runs, so any that stays shuts the face, and limits the growth by assumption. A lack of deposition by the precursor alone, or a window's upper end, is therefore no sign that it's stable. Other residues, or fragments that don't reach bare C, can still shut the face, so that is no sign of stability either. Such swings need the model's uniform layer, and may not be real. Near or below the simulated amounts of O*, DFT's layers rebuild the face or react, so their saturation is unsure, and a real face may go on reacting.", "RPBE": 0.0}, {"member": "O2 and then NH3", "note": "With shared crowding, 50 K. The model keeps such atoms on top, for another dose to remove, so a real film may be less pure, or that solid. The precursor's carbon has no sink in the model's main runs, so any that stays shuts the face, and limits the growth by assumption. A lack of deposition by the precursor alone, or a window's upper end, is therefore no sign that it's stable. Other residues, or fragments that don't reach bare C, can still shut the face, so that is no sign of stability either. Such swings need the model's uniform layer, and may not be real. Near or below the simulated amounts of NH* and O*, DFT's layers rebuild the face or react, so their saturation is unsure, and a real face may go on reacting.", "RPBE": 0.0}, {"member": "O3", "note": "With O2 or O3 alone, all 12 checked published processes of Co, Cu, Ni and W gave oxides, which can't grow in these cycles, so the growth of metallic Cu is probably false. The precursor's carbon has no sink in the model's main runs, so any that stays shuts the face, and limits the growth by assumption. A lack of deposition by the precursor alone, or a window's upper end, is therefore no sign that it's stable. Other residues, or fragments that don't reach bare C, can still shut the face, so that is no sign of stability either. That rate is an upper bound, and the pressure can be several powers of ten off, so any etching, onset or end of growth there is unsure. Near or below the simulated amounts of O*, DFT's layers rebuild the face or react, so their saturation is unsure, and a real face may go on reacting.", "rev-vdW-DF2": 0.0, "r²SCAN+rVV10": 0.0, "optB88-vdW": 0.0, "RPBE": 0.0}, {"member": "O3 and then H2", "note": "With shared crowding, 0 K. The model keeps such atoms on top, for another dose to remove, so a real film may be less pure, or that solid. The precursor's carbon has no sink in the model's main runs, so any that stays shuts the face, and limits the growth by assumption. A lack of deposition by the precursor alone, or a window's upper end, is therefore no sign that it's stable. Other residues, or fragments that don't reach bare C, can still shut the face, so that is no sign of stability either. That rate is an upper bound, and the pressure can be several powers of ten off, so any etching, onset or end of growth there is unsure. Such swings need the model's uniform layer, and may not be real. Near or below the simulated amounts of O*, DFT's layers rebuild the face or react, so their saturation is unsure, and a real face may go on reacting.", "RPBE": 0.0}, {"member": "Si2H6", "note": "The precursor's carbon has no sink in the model's main runs, so any that stays shuts the face, and limits the growth by assumption. A lack of deposition by the precursor alone, or a window's upper end, is therefore no sign that it's stable. Other residues, or fragments that don't reach bare C, can still shut the face, so that is no sign of stability either.", "rev-vdW-DF2": 0.0, "r²SCAN+rVV10": 0.0, "optB88-vdW": 0.0, "RPBE": 0.0}, {"member": "SiH(CH3)3", "note": "That run has only the shared steps, and may crowd the precursor's own O, N or Si differently, so either result may be false. The precursor's carbon has no sink in the model's main runs, so any that stays shuts the face, and limits the growth by assumption. A lack of deposition by the precursor alone, or a window's upper end, is therefore no sign that it's stable. Other residues, or fragments that don't reach bare C, can still shut the face, so that is no sign of stability either. It may be saturated, since one layer of Si or B can reduce about 40. Only thresholds tell the two apart, so it may still rise in step with the dose.", "rev-vdW-DF2": 0.0, "r²SCAN+rVV10": 0.0, "optB88-vdW": 0.0, "RPBE": 0.0}, {"member": "SiH4", "note": "The precursor's carbon has no sink in the model's main runs, so any that stays shuts the face, and limits the growth by assumption. A lack of deposition by the precursor alone, or a window's upper end, is therefore no sign that it's stable. Other residues, or fragments that don't reach bare C, can still shut the face, so that is no sign of stability either.", "rev-vdW-DF2": 0.0, "r²SCAN+rVV10": 0.0, "optB88-vdW": 0.0, "RPBE": 0.0}, {"member": "Zn(C2H5)2", "note": "At 75 °C rev-vdW-DF2 favours solid ZnF2 after Cu(hfac)(vtms), by 0.32 eV an atom; and Cu5Zn8 after Zn(C2H5)2, by 0.09 eV an atom. The model keeps such atoms on top, for another dose to remove, so a real film may be less pure, or that solid. The precursor's carbon has no sink in the model's main runs, so any that stays shuts the face, and limits the growth by assumption. A lack of deposition by the precursor alone, or a window's upper end, is therefore no sign that it's stable. Other residues, or fragments that don't reach bare C, can still shut the face, so that is no sign of stability either. That rate is an upper bound, and the pressure can be several powers of ten off, so any etching, onset or end of growth there is unsure.", "r²SCAN+rVV10": 0.0, "RPBE": 0.0}, {"member": "chd", "note": "The model keeps such atoms on top, for another dose to remove, so a real film may be less pure, or that solid. The precursor's carbon has no sink in the model's main runs, so any that stays shuts the face, and limits the growth by assumption. A lack of deposition by the precursor alone, or a window's upper end, is therefore no sign that it's stable. Other residues, or fragments that don't reach bare C, can still shut the face, so that is no sign of stability either.", "RPBE": 0.0}]}]}